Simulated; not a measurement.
{"material": "amorphous Al₂₉Si₂₈Y₂₆Ta₁₇ oxide", "family": "silicate, aluminate and oxynitride glasses", "design": {"Al": 29, "Mg": 0, "Sr": 0, "La": 0, "Y": 26, "Sc": 0, "Ta": 17, "Ti": 0, "nitrogen": 0}, "nominal_atomic_percent": {"Al": 10.32, "Si": 9.96, "Y": 9.25, "Ta": 6.05, "O": 64.41}, "method": "One small cell of this glass, which a learned potential quenched from the melt. r²SCAN in the DFT code relaxed the atoms without spin, in a cell whose volume the potential had set, and HSE06 was run on the result. A gap lies between a cell's highest filled and lowest empty levels at Γ, so tail and defect states count. The formation energy is from the elements' crystals and O₂ and N₂ molecules, with no correction. The quench is many orders of magnitude faster than any real melt's, and the glass has no hydrogen or pores, so a deposited film may be denser or lighter. This composition may crystallise or unmix when it is really melted.", "check_against_measurements": "None of these values has been checked against measurements.", "atoms_in_the_cell": {"Al": 8, "O": 51, "Si": 8, "Ta": 5, "Y": 7}, "shows_crystalline_order": false, "formation_energy_ev_per_atom": -3.209, "r2scan_gap_ev": 4.058, "hse06_gap_ev": 5.249, "relaxation": {"converged": true, "steps": 13, "energy_change_ev": -0.171, "largest_force_left_ev_per_angstrom": 0.035}, "structure_from_the_learned_potential": {"cubic_cell_side_angstrom": 10.182, "positions_angstrom": {"Al": [[5.045, 8.407, 8.439], [9.149, 3.375, 5.472], [0.926, 4.212, 9.717], [0.437, 3.981, 2.358], [1.601, 9.847, 6.624], [7.347, 1.459, 9.602], [1.617, 7.182, 2.402], [5.864, 6.474, 1.765]], "O": [[0.961, 0.022, 4.96], [4.107, 6.521, 5.487], [8.36, 8.654, 0.408], [8.547, 3.336, 7.133], [1.351, 3.153, 0.967], [7.404, 3.323, 9.904], [2.492, 8.407, 6.281], [9.388, 5.015, 5.032], [4.668, 9.04, 4.83], [2.425, 7.512, 0.834], [5.629, 4.388, 5.43], [7.1, 5.436, 1.08], [5.625, 1.862, 9.172], [5.319, 5.78, 3.256], [3.808, 2.489, 1.687], [2.924, 3.598, 5.363], [6.466, 5.654, 7.772], [10.165, 7.555, 4.939], [1.068, 5.835, 6.721], [6.923, 0.546, 0.995], [2.879, 1.673, 9.532], [2.537, 1.183, 6.722], [0.756, 2.873, 3.654], [8.882, 3.513, 1.987], [8.777, 6.811, 6.979], [4.207, 3.626, 8.13], [3.243, 1.221, 4.013], [8.188, 9.536, 4.978], [6.763, 6.752, 5.314], [7.717, 1.036, 7.843], [3.812, 7.145, 8.638], [2.813, 7.936, 3.549], [0.38, 0.042, 7.82], [9.191, 1.377, 9.839], [1.117, 5.547, 2.486], [2.008, 0.486, 1.491], [6.439, 8.226, 7.347], [4.52, 5.875, 0.68], [4.509, 9.937, 7.784], [6.304, 3.005, 2.27], [6.199, 8.212, 2.09], [9.128, 0.463, 2.663], [9.606, 4.935, 0.023], [6.062, 0.813, 3.631], [2.297, 5.285, 9.447], [0.31, 8.408, 2.451], [0.159, 2.17, 6.021], [5.672, 8.799, 9.969], [0.721, 3.038, 8.479], [7.964, 2.495, 4.514], [5.252, 1.879, 6.309]], "Si": [[2.49, 1.92, 0.92], [3.452, 8.003, 5.071], [5.521, 5.868, 4.829], [8.26, 4.364, 0.693], [9.929, 6.255, 5.929], [7.167, 6.813, 6.926], [3.228, 6.509, 10.043], [6.873, 9.045, 0.805]], "Ta": [[9.775, 9.225, 4.107], [1.859, 2.121, 4.967], [7.587, 1.718, 2.855], [4.038, 1.602, 7.986], [9.643, 1.755, 7.925]], "Y": [[4.878, 2.776, 4.117], [6.435, 3.532, 7.375], [5.213, 3.651, 0.443], [10.144, 9.843, 0.737], [4.152, 9.835, 2.788], [3.022, 5.225, 7.107], [6.34, 10.1, 5.996]]}}, "structure_relaxed_by_dft": {"cubic_cell_side_angstrom": 10.182, "positions_angstrom": {"Al": [[5.046, 8.44, 8.457], [9.301, 3.337, 5.345], [0.934, 4.213, 9.775], [0.423, 3.959, 2.401], [1.548, 9.851, 6.6], [7.327, 1.448, 9.614], [1.584, 7.158, 2.405], [5.892, 6.482, 1.779]], "O": [[0.959, 10.175, 4.906], [4.095, 6.54, 5.494], [8.306, 8.666, 0.38], [8.636, 3.327, 7.024], [1.363, 3.116, 1.016], [7.427, 3.325, 9.897], [2.476, 8.412, 6.301], [9.336, 5.029, 4.982], [4.634, 9.063, 4.822], [2.434, 7.504, 0.856], [5.617, 4.396, 5.427], [7.117, 5.425, 1.099], [5.592, 1.873, 9.198], [5.317, 5.803, 3.266], [3.849, 2.479, 1.629], [2.927, 3.595, 5.357], [6.499, 5.624, 7.791], [10.159, 7.548, 4.915], [1.06, 5.789, 6.651], [6.9, 0.574, 1.033], [2.869, 1.652, 9.499], [2.561, 1.157, 6.685], [0.613, 2.955, 3.818], [8.881, 3.462, 1.986], [8.79, 6.795, 6.978], [4.202, 3.622, 8.079], [3.224, 1.276, 3.951], [8.197, 9.532, 4.982], [6.756, 6.763, 5.351], [7.663, 1.133, 7.848], [3.812, 7.16, 8.653], [2.79, 7.944, 3.557], [0.352, 0.056, 7.807], [9.163, 1.324, 9.834], [1.144, 5.508, 2.495], [2.074, 0.458, 1.489], [6.462, 8.218, 7.405], [4.551, 5.894, 0.678], [4.573, 9.969, 7.758], [6.313, 3.023, 2.3], [6.182, 8.229, 2.095], [9.119, 0.432, 2.641], [9.626, 4.954, 0.082], [6.048, 0.827, 3.659], [2.324, 5.275, 9.475], [0.275, 8.369, 2.413], [0.239, 2.112, 6.072], [5.601, 8.868, 10.005], [0.682, 3.047, 8.541], [8.017, 2.438, 4.492], [5.263, 1.878, 6.291]], "Si": [[2.518, 1.893, 0.898], [3.426, 8.015, 5.075], [5.519, 5.887, 4.84], [8.277, 4.356, 0.713], [9.899, 6.237, 5.893], [7.178, 6.807, 6.959], [3.245, 6.516, 10.061], [6.842, 9.077, 0.819]], "Ta": [[9.754, 9.208, 4.077], [1.884, 2.123, 4.992], [7.573, 1.706, 2.858], [4.05, 1.637, 7.955], [9.616, 1.781, 7.927]], "Y": [[4.871, 2.806, 4.097], [6.525, 3.51, 7.334], [5.251, 3.671, 0.416], [10.114, 9.798, 0.716], [4.115, 9.815, 2.783], [3.017, 5.27, 7.13], [6.338, 10.104, 6.018]]}}, "run_times": ["a learned potential's quench at 7 K/ps in LAMMPS, 4 melts to a run, 4 runs (399 atoms): 3,452 to 3,499 s each on 4 vCPUs (AMD EPYC).", "a learned potential's quench of 6 small cells in LAMMPS (79 atoms): 179 s on 4 vCPUs (AMD EPYC).", "r²SCAN relaxation, 6 runs (78 to 81 atoms): 32 to 121 s each on 16 vCPUs (AMD EPYC, Intel Xeon).", "r²SCAN single point, 6 runs (78 to 81 atoms): 6 to 10 s each on 16 vCPUs (AMD EPYC).", "HSE06 single point, 6 runs (78 to 81 atoms): 15 to 25 s each on 16 vCPUs (AMD EPYC, Intel Xeon)."]}